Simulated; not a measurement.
{"formula": "FrTaCl6", "space_group": "C2/c", "property": "band gap", "method": {"name": "HSE06, without phonons or spin–orbit coupling, but for the values that name the coupling", "program": "dft", "known_error": "We have no test on such crystals, and in our tests on other compounds of early transition metals HSE06 was usually wider than the measured gap, mostly an edge of absorption, by 0.4 to 1.0 eV."}, "notes": ["HSE06's band edges were sought on its k-mesh, at points where the ground state's bands lie at or near their edges, and where its own levels pointed to a narrower gap. So a place that symmetry doesn't fix is usually taken from those bands, and is only rough.", "The change that spin–orbit coupling makes to the gap is from HSE06 made self-consistent with it.", "Coordinates of k are in the reciprocal axes of the conventional cell.", "The remaining notes are on the crystal's structure and ground state.", "Nearly all the compounds of Fr from which the hull is built are copies of like elements' compounds, so a missing competing phase is likelier than usual."], "structure": {"cell": {"a": 12.214, "b": 6.292, "c": 12.313, "beta": 101.53}, "sites": [["Fr", "4e", 0, 0.1122, 0.25], ["Ta", "4c", 0.25, 0.25, 0], ["Cl", "8f", 0.0806, 0.3887, 0.8983], ["Cl", "8f", 0.1541, 0.0563, 0.5396], ["Cl", "8f", 0.2155, 0.4163, 0.1617]], "relaxed_in": "r²SCAN+rVV10", "starting_structure": "a guess, made by putting other elements into another crystal's structure, with its cell estimated from like compounds, by learned potentials and a fit to DFT's volumes"}, "values": {"band_gap_eV": 4.04, "gap_type": "indirect, but nearly direct", "valence_top_at": "near k = (0.25, 0.03, −0.17)", "conduction_bottom_at": "zone-boundary point k = (0.5, 0.5, −0.5)", "least_direct_gap_eV": 4.06, "least_direct_gap_at": "zone-boundary point k = (0.5, 0.5, −0.5)", "band_gap_with_spin_orbit_eV": 3.95, "gap_type_with_spin_orbit": "indirect", "least_direct_gap_with_spin_orbit_eV": 3.99}, "ground_state": {"method": "r²SCAN+rVV10", "program": "dft", "energy_above_hull_meV_per_atom": 0, "band_gap_eV": 3.17, "band_gap_with_spin_orbit_eV": 3.09, "magnetic_order": "none"}, "run_times": {"this_property": ["HSE06 single point with band energies, 2 runs (16 atoms, 15 k-points): 22 s (bands at 2 k-points) and 40 s (bands at 7 k-points) on 32 vCPUs (Intel Xeon).", "HSE06+SOC single point with band energies (16 atoms, 15 k-points, bands at 2 k-points): 13 min on 32 vCPUs (Intel Xeon).", "Together these used 7.2 vCPU-hours."]}}